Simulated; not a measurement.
{"film": "amorphous Ga₂O₃", "defect": "an added N₂ molecule", "method": "Plane-wave PAW DFT in our DFT code, at the one k-point (¼, ¼, ¼) and at the film's own fixed lattice. r²SCAN found the structures, with the middle of a smooth cutoff at 330 eV in the searches and then at 540 eV. HSE06, DD-PBE0 and HISS are single points at those structures, at 510 eV. DD-PBE0 has 1/ε∞ = 0.307 of exact exchange, by the film's calculated ε∞, and HISS is a double range-separated hybrid. An even number of electrons was relaxed without spin, and then tested for a lower magnetic state in r²SCAN, but not in the hybrids. \"HSE06, relaxed\" is no single point, but has each structure converged again in HSE06. At each charge DFT relaxed starting structures about the site. Where a first round of those gave a form of the wanted sort, with an even number of electrons, a learned potential proposed more. The lowest form of that sort was taken, which needn't be the lowest in the cell. Where hops were searched, it then settled, step by step, into any lower minimum that it reaches with its charge kept, either over less than 0.2 eV or, if that minimum is no hop away, by a way no higher than its lowest hop. The film wasn't annealed about it. Only whole, neutral N₂ was searched. The first starts lay within about 3.5 Å of the chosen O, and were followed wherever they relaxed to. No dispersion correction was added, which would lower a molecule's energy in the film. Its turning and rattling are treated as harmonic vibrations, which is crude in a wide void. A formation energy counts from the free molecule at rest. A site that has no such form, as one that traps nothing, has no value. Two sites that lead to one form count once. Each quantity is over the sites that have it in all the methods shown, if there are at least four, and a method that lacks over a fifth of its sites isn't shown. Any groups are by the metals about the defect's anion, or for a level or a filling about the O that was taken out.", "film's_making": "The film is modelled by 8 cubic, periodic and stoichiometric cells of 180 atoms, with no surface and no hydrogen of their own. A learned potential cooled each from a melt, at 10 K/ps from 1,900 to 700 K, at no pressure. r²SCAN relaxed the cells to zero pressure, though a cube keeps a shear stress of about 1 GPa, and aged them: it put a vacancy (neutral, and +2) or a proton at each O, or a hydride beside each metal atom, relaxed, undid that and relaxed again, and kept any form that was over 0.04 eV lower with no O–O or metal–metal bond. A wider search can still find lower ones. A sputtered or ALD film isn't made so, and its structure may differ.", "known_errors": {"levels": "At 30 sites of ten such defects in three compositions, r²SCAN's search was repeated with up to twice the starts and other random shakes. Of their 55 forms, 51 kept their energy within 0.05 eV. The other four differed by 0.3 to 0.5 eV (20 to 35% of r²SCAN's mean gap), two each way, so a search can miss a lower form. In cells four times as large, relaxed again in r²SCAN at the lower cutoff and with no new search, 55 formation energies moved by 0.13 eV, and 39 levels by 0.12 (root mean squares; both about 9% of that gap). Those of charged added O, of two holes and of two trapped electrons moved by up to 0.5. At the same structures, 16 r²SCAN levels differed in VASP by 0.04 eV, and 47 formation energies by 0.08 (root mean squares; 3 and 6% of that gap)."}, "lab_check": {"levels": "No energy or level of this defect in an amorphous film was compared with a measurement, so those and their trends with composition are unchecked."}, "density_g/cm³": 5.26, "sites": "8 in 8 cells, each an O that was chosen beside its cell's widest void", "of_which_had_their_hops_searched,_and_so_could_settle_lower": 8, "mean_gap_eV": {"r²SCAN": 2.41, "HSE06": 3.57, "DD-PBE0": 4.87, "HISS": 4.62, "HSE06, relaxed": 3.6}, "the formation energy at charge 0, in eV": {"sites": 8, "mean": {"r²SCAN": 0.8, "HSE06": 1.13, "DD-PBE0": 1.08, "HISS": 1.0, "HSE06, relaxed": 1.13}, "standard_deviation": {"r²SCAN": 0.57, "HSE06": 0.61, "DD-PBE0": 0.59, "HISS": 0.57, "HSE06, relaxed": 0.6}, "least": {"r²SCAN": -0.01, "HSE06": 0.21, "DD-PBE0": 0.19, "HISS": 0.15, "HSE06, relaxed": 0.2}, "most": {"r²SCAN": 1.72, "HSE06": 2.06, "DD-PBE0": 1.98, "HISS": 1.84, "HSE06, relaxed": 2.05}}}